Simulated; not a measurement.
{"formula": "La3GdZr4O14", "space_group": "R-3m", "property": "refractive index and optical absorption", "method": {"name": "r²SCAN by independent particles, moved to HSE06's gap, without excitons, local fields, phonons or spin–orbit coupling", "program": "dft", "known_error": "We have no test on magnets, and in our tests on 54 other crystals with direct gaps over 1.2 eV, it missed the refractive index measured below the gap by 3% on average."}, "notes": ["In a magnet one shift for all transitions is crude, and those within an ion's own shell, which colour many such crystals, are missing. r²SCAN misplaces the f levels of La and Gd, so the transitions from or to them are unreliable.", "The remaining notes are on the crystal's structure and ground state.", "The gap in r²SCAN is typically 20 to 30% too narrow, by our tests.", "r²SCAN can choose the wrong magnetic order, or give one to a crystal that really has none."], "caution": "The crystal's structure or ground state is in some doubt; see the notes after the results.", "values": {"refractive_index_at_long_wavelengths": 2.03, "electronic_permittivity": 4.14, "refractive_index_at_589_nm": 2.07, "birefringence_at_long_wavelengths": 0.001, "birefringence_at_589_nm": 0.001, "abbe_number": 40, "onset_of_direct_absorption_at_1_per_μm_eV": 5.62, "onset_above_band_gap_eV": 0.32, "onset_of_direct_absorption_at_10_per_μm_eV": 6.37, "direct_absorption_at_589_nm_per_μm": 0, "efficiency_of_an_ideal_solar_cell_0.5_μm_thick_by_direct_absorption_percent": 0.0}, "structure": {"cell": {"a": 7.605, "c": 18.629}, "sites": [["La", "9d", 0.5, 0, 0.5], ["Gd", "3a", 0, 0, 0], ["Zr", "3b", 0, 0, 0.5], ["Zr", "9e", 0.5, 0, 0], ["O", "6c", 0, 0, 0.1206], ["O", "18h", 0.1386, 0.8614, 0.4443], ["O", "18h", 0.1397, 0.8603, 0.6935]], "relaxed_in": "r²SCAN", "starting_structure": "a guess, made by putting other elements into another crystal's structure, and relaxing or resizing it with learned potentials"}, "ground_state": {"method": "r²SCAN", "program": "dft", "energy_above_hull_meV_per_atom": 6, "magnetic_order": "ferromagnetic", "kind_of_order_is_decided_in_this_method": false}, "notes_on_the_results": {"notes": ["Every transition is moved up by 1.05 eV, which makes the least direct gap 5.35 eV, as in HSE06. The band gap in HSE06 is 5.30 eV, and without phonons nothing is absorbed between the two.", "The transition across r²SCAN's least direct gap, at Γ, is weak: its Kane energy 2|p|²/m is 0.10 eV, as a mean over polarisations (0.11 across c and 0.06 along c). That is summed over the 3 transitions within about 0.03 eV of the lowest. The first transition at that point whose mean Kane energy is 1 eV or more lies 1.02 eV higher.", "The polarisations' onsets lie close together: their spread, from where one reaches 1 per μm to where all do, is 0.06 eV.", "Up to 12 eV, the mean ε₂, smoothed by 0.1 eV, has peaks of 6.9 at 7.3 eV and 6.6 at 9.8 eV.", "The onsets share the error of HSE06's gap. In our tests on crystals other than halides to which it gave 4 to 6 eV, HSE06 missed 14 measured band gaps by 0.4 eV on average, nearly always too narrow, and 28 edges of absorption by as much, either way.", "The remaining notes are on the crystal's structure and ground state.", "The magnetic order is undecided, since the lowest states are too close to rank with confidence. The spins lie 7.6 Å or more apart and hardly couple, so they would be paramagnetic at all but the lowest temperatures.", "The gap depends on the order: in r²SCAN and on the same k-points, another state, with opposed spins and no net moment, has a gap that is 0.05 eV wider."]}, "run_times": {"this_property": ["HSE06 single point with band energies (22 atoms, 16 k-points, bands at 2 k-points, spin-polarised): 60 s on 16 vCPUs (Intel Xeon).", "r²SCAN single point with independent-particle optics (22 atoms, 128 k-points, 230 bands, k·p interpolation between the k-points, spin-polarised): 1.7 min on 16 vCPUs (Intel Xeon).", "r²SCAN single point with independent-particle optics (22 atoms, 128 k-points, 1 k-point for the optics, 107 empty bands, spin-polarised): 54 s on 16 vCPUs (Intel Xeon).", "Together these used 58 vCPU-minutes."]}}